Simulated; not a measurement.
{"reaction": "Cu(iPr-amd) + SiH2Cl2 → Cu(SiHCl2) + HiPr-amd", "what": "Silylation in the gas: the SiHCl2 of SiH2Cl2 takes the place of iPr-amd on Cu, and that leaves with its H.", "abbreviations": {"HiPr-amd": "N,N'-diisopropylacetamidine, C8H18N2", "iPr-amd": "N,N'-diisopropylacetamidinate, C8H17N2"}, "about": "One reaction of two uncharged molecules in the gas. The first is a precursor for atomic layer or chemical vapour deposition, a fragment of one or the product of its earlier exchanges, and the other a co-reactant, etchant, by-product or radical that it may meet. Such reactions run where doses overlap, and are only analogues of those on a surface. The reaction was listed by rule, so the same pair may react faster in another way, and its molecules may never have been made. Each is taken as a monomer, though some, such as BH3 and many of Al's, dimerise. Formulas show which atoms are joined, and no multiple bonds.", "method": {"program": "PySCF 2.15.1, in Gaussian basis sets with density fitting. Elements beyond Kr have scalar-relativistic core potentials, and lighter ones no relativity.", "search": "The learned potential OrbMol-v2 searched each molecule's shapes, conformers and spins. It sought the path from random guesses with the bonds half made, and by drawing the free molecules together, and followed each saddle down on both sides. Isomers of one complex are taken to interconvert freely.", "structures": "The lowest few forms of each molecule and the lowest path's saddles were relaxed in ωB97X-D3(BJ), in def2-TZVP with def2-SVP on C and H. So were that path's intermediates, and the reactants' complex and the deepest one where the potential binds them by over 34 kJ/mol, in one whole spin. That functional also gave the harmonic vibrations (by finite differences), the dipoles, the Mayer bond orders and the Hirshfeld charges, whose free atoms are spherical, spin-restricted Hartree–Fock ones.", "energies": "Single points on those structures in def2-TZVPD, with no counterpoise correction. ωB97M-V is the main method, and each molecule has the spin that is lowest in it. Open shells are unrestricted, and so is a singlet saddle, pair's complex or molecule with a partly filled d shell, where ωB97X-D3(BJ) finds that lower. Those states were tested for stability only in that functional, from which the others start. The d⁰ molecules of Cr, Ru and Os were tested too, unless a doubt says otherwise, but are taken as open shells only where all four functionals prefer that by 8 kJ/mol or more, since exact exchange favours it. Other singlet molecules are restricted and untested. r²SCAN has no exact exchange, and usually puts barriers too low. Spin–orbit coupling is left out, but for the levels of free O, OH and halogen atoms, which are from separate first-order PBE0 runs in our DFT code.", "thermal_terms": "Ideal gases at 1 bar, of rigid rotors with unscaled harmonic vibrations, each in one conformer. The entropy of modes under about 100 cm⁻¹ is damped by Grimme's formula. All the methods share these terms.", "rates": "Transition-state theory from the free reactants over each saddle, with Eckart's tunnelling. That is in series with their meeting, as hard spheres 5 Å across, and with the products' parting, by detailed balance with such a meeting (or for a single product, with its falling apart at kT/h). They're forward rates, in the limit of high pressure, with any complex in a steady state. An error of 10 kJ/mol changes one eightfold at 300 °C. The shared entropies' error can be tenfold too, and isn't in the spread."}, "known_errors": ["Against measurements on small molecules, ωB97M-V missed three of our five marks. Its reaction enthalpies are off by 7 kJ/mol on average (8%) in 27 cases with no transition metal, which passed, and by 20 (24%) in 14 with one, which missed. Its 16 rates of abstraction are off threefold on average, which passed. Its 12 other rates are off twentyfold, and their changes between like cases by 106%, which missed. The worst are its only two of transition metals: Ti(NMe2)4 with NH3 is ten million times too slow, for no known reason, and Fe(CO)4 with H2, which changes spin, 20,000 times too fast. Its 20 activation energies are off by 7 kJ/mol (42%), which missed. In that order CCSD(T), which lacks that Ti case, is off by 6%, 16%, elevenfold, eightfold and 21%. Four more cases have no calculated rate. Nearly all the rates are of silanes and germanes, and none is of Mo, W, Ru, Rh or Ir, nor of an exchange between centres, a silylation, an addition to an oxo or a transfer of O.", "In 47 random cases with a rate, most of them small, a separate search from other random starts gave one over ten times higher in 1 (2%), by 300,000 times, and over ten times lower in 2.", "DFT refines only the potential's lowest saddle for a stage, unless that fails. "], "molecules": {"Cu(iPr-amd)": {"spin": "singlet", "reacting_bonds": ["Cu–N 2.02 Å, order 0.49; summed over that group's 2 donor atoms, 0.97"], "charges_e": ["Cu +0.36"], "dipole_D": 0.46, "symmetry_number": 2}, "SiH2Cl2": {"spin": "singlet", "reacting_bonds": ["H–Si 1.47 Å, order 0.94"], "dipole_D": 1.23, "symmetry_number": 2}, "Cu(SiHCl2)": {"spin": "singlet", "reacting_bonds": ["Cu–Si 2.24 Å, order 1.05"], "charges_e": ["Cu +0.28"], "dipole_D": 5.07, "symmetry_number": 1}, "HiPr-amd": {"spin": "singlet", "reacting_bonds": ["H–N 1.01 Å, order 0.98"], "dipole_D": 2.27, "symmetry_number": 1}}, "reaction_enthalpy_at_298_K_kJ_mol": {"ωB97M-V": -11.3, "PW6B95-D3(BJ)": -16.7, "PBE0-D3(BJ)": -22.0, "r²SCAN-D4": -15.3, "range": "10.7 kJ/mol, 66% of their mean size", "signs": "agree"}, "of_which_zero_point_kJ_mol": 9.9, "reaction_entropy_at_298_K_J_mol_K": 24.1, "ωB97M-V_reaction_free_energy_at_1_bar_kJ_mol": {"100 °C": -20.4, "200 °C": -23.0, "300 °C": -25.6, "400 °C": -28.2}, "paths": [{"whole_spin": "singlet", "tries": 280, "path": "The lowest found. A lower one may exist.", "stages": [{"imaginary_mode_cm-1": "1010i", "enthalpy_over_the_free_reactants_at_298_K_kJ_mol": {"ωB97M-V": -22.0, "PW6B95-D3(BJ)": -31.9, "PBE0-D3(BJ)": -48.1, "r²SCAN-D4": -62.7, "range": "40.7 kJ/mol, 99% of their mean size", "signs": "agree"}, "of_which_zero_point_kJ_mol": -2.9, "entropy_at_298_K_J_mol_K": -181.7, "parting": ["Cu–N 1.88 Å, order 0.72", "H–Si 1.69 Å, order 0.74"], "forming": ["Cu–Si 2.66 Å, order 0.17", "H–N 1.49 Å, order 0.18"], "other_bonds_between_the_two": ["Cu–Cl 2.21 Å, order 0.57"], "charge_on_the_first_reactants_atoms_e": 0.11, "structure_Å": "Cu 0.00 0.00 0.00; C -4.15 -0.23 0.47; H -4.38 -1.15 -0.09; H -4.27 -0.46 1.54; H -4.88 0.53 0.20; C -2.72 0.22 0.20; N -1.71 -0.63 0.44; C -1.94 -2.04 0.74; H -2.88 -2.16 1.30; C -2.03 -2.87 -0.55; H -2.85 -2.51 -1.20; H -2.20 -3.93 -0.34; H -1.09 -2.77 -1.12; C -0.81 -2.55 1.63; H -0.74 -1.95 2.55; H -0.95 -3.60 1.90; H 0.16 -2.46 1.10; N -2.44 1.42 -0.26; C -3.43 2.48 -0.38; H -4.38 2.10 -0.81; C -3.74 3.10 0.99; H -4.48 3.91 0.91; H -2.82 3.51 1.43; H -4.14 2.34 1.69; C -2.91 3.55 -1.34; H -3.63 4.38 -1.44; H -1.96 3.97 -0.98; H -2.73 3.14 -2.35; Cl 0.70 3.54 -2.60; Si 0.13 1.61 -2.11; H 0.43 0.81 -3.32; H -1.26 1.52 -1.16; Cl 1.80 0.96 -0.84"}], "lowest_complexes_found": [{"what": "the products' complex", "enthalpy_over_the_free_reactants_at_298_K_kJ_mol": {"ωB97M-V": -187.7, "PW6B95-D3(BJ)": -190.6, "PBE0-D3(BJ)": -201.2, "r²SCAN-D4": -211.1, "range": "23.4 kJ/mol, 12% of their mean size", "signs": "agree"}, "entropy_at_298_K_J_mol_K": -170.6, "parting": ["Cu–N 1.96 Å, order 0.53", "H–Si 5.90 Å, order 0.00"], "forming": ["Cu–Si 2.24 Å, order 0.97", "H–N 1.01 Å, order 0.98"], "charge_on_the_first_reactants_atoms_e": 0.31}, {"what": "the reactants' complex", "enthalpy_over_the_free_reactants_at_298_K_kJ_mol": {"ωB97M-V": -85.4, "PW6B95-D3(BJ)": -87.9, "PBE0-D3(BJ)": -100.0, "r²SCAN-D4": -131.0, "range": "45.6 kJ/mol, 45% of their mean size", "signs": "agree"}, "entropy_at_298_K_J_mol_K": -170.8, "parting": ["Cu–N 1.97 Å, order 0.56; summed over that group's 2 donor atoms, 1.06", "H–Si 1.63 Å, order 0.47"], "forming": ["Cu–Si 2.29 Å, order 0.61", "H–N 3.23 Å, order 0.00"], "other_bonds_between_the_two": ["Cu–H 1.54 Å, order 0.44"], "charge_on_the_first_reactants_atoms_e": 0.09}]}], "rates": {"°C": [100, 200, 300, 400], "log10_rate_constant_cm3_per_molecule_and_s": {"ωB97M-V": [-12.9, -13.4, -13.8, -13.9], "PW6B95-D3(BJ)": [-11.5, -12.4, -12.9, -13.2], "PBE0-D3(BJ)": [-9.7, -10.6, -11.4, -11.9], "r²SCAN-D4": [-9.6, -9.6, -10.1, -10.8], "range": [3.3, 3.8, 3.7, 3.1]}, "ωB97M-V_log10_chance_per_collision": [-3.3, -3.9, -4.3, -4.5], "ωB97M-V_limited_at_300_°C_by": "a saddle", "ωB97M-V_tunnelling_factor_at_the_highest_saddle": [1.0, 1.0, 1.0, 1.0]}, "doubts": ["Some of these results are doubtful; see the notes after them."], "notes_on_the_results": {"doubts": ["Its highest saddle lies below the free reactants in electronic energy, where transition-state theory overstates the rate. No barrier was sought on the way into the complex before it.", "At 100 °C and 1 bar a complex's free energy in ωB97M-V is 103 kJ/mol under both the free reactants' and the products'. So once collisions have cooled it the pair can be held there, and the products may come far more slowly than this rate, which counts only free reactants."]}, "run_times": ["search over shapes, conformers and spins, with the learned potential OrbMol-v2, 2 runs (28 atoms): 116 to 158 s each on 16 vCPUs (AMD EPYC).", "ωB97X-D3(BJ) relaxations and vibrations, and single points in four functionals, in PySCF, 2 runs (5 to 28 atoms): 761 to 2,602 s each on 16 vCPUs (AMD EPYC).", "search over shapes, conformers and spins, with the learned potential OrbMol-v2, 2 runs (5 atoms): 13 to 18 s each on 4 vCPUs (AMD EPYC, Intel Xeon).", "ωB97X-D3(BJ) relaxations and vibrations, and single points in four functionals, in PySCF (5 atoms): 66 s on 4 vCPUs (AMD EPYC).", "ωB97X-D3(BJ) relaxations and vibrations, and single points in four functionals, in PySCF (28 atoms): 2,157 s on 8 vCPUs (AMD EPYC).", "search for a reaction's path, with the learned potential OrbMol-v2, 2 runs (33 atoms): 1,056 to 1,341 s each on 16 vCPUs (Intel Xeon).", "ωB97X-D3(BJ) saddle search and vibrations, and single points in four functionals, in PySCF (33 atoms): 6,471 s on 16 vCPUs (AMD EPYC).", "ωB97X-D3(BJ) relaxation of a complex, its vibrations, and single points in four functionals, in PySCF, 2 runs (33 atoms): 6,625 to 7,821 s each on 16 vCPUs (Intel Xeon)."]}